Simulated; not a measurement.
{"series": "Selective deposition: CoCp(CO)₂ [dicarbonyl(cyclopentadienyl)cobalt] on a layer of each inhibitor on bare Ru(0001)", "what_changes": "the inhibitor", "about": "These values are gathered from the members' own records, and the series may have further members that aren't given here. A pair of members is compared in the methods that have both. The methods disagree on it if two put it in opposite orders, each by more than any stated margin, and it's otherwise too close to tell if one is within that margin. Signs are counted likewise. A percentage is null where the mean size is within the margin. Agreement between methods doesn't show that they're right.", "quantities": [{"quantity": "the whole precursor's adsorption energy on the full layer, in eV", "methods_and_checks": ["Plane-wave PAW DFT on slabs in the DFT code. Learned potentials proposed the structures, r²SCAN+rVV10 converged them, and any other method is a single point on those. Energies have no zero-point terms. Each member has the fastest of its searched reactions, by transition-state theory at 250 °C and 10 Pa, so the sort can change along the series. A product can fall back until its by-product leaves, or until a further step uses it up, which is assumed to take a second. An H atom that splits off an arriving molecule on a metal is assumed not to return. The layer is one packing in a small periodic cell, on an ideal slab, and a missing molecule repeats in every cell. A real layer has a range of gaps, and boundaries and dirt, and can spread aside to make room. A co-reactant can also change it, as by hydrolysing a silane's remaining ligands. So these numbers don't say whether a real film grows. No barrier in a layer has been checked against a measurement. Forty cases on layers were searched again, from another seed and with twice the effort. In r²SCAN+rVV10, 76 bound states moved by 0.06 eV on average (5% of the binding), and three were lower by 0.2 to 0.9 eV. 126 reactions' tops moved by 0.15 eV (13% of their mean distance from the gas's level): 12 were lower by 0.2 to 1.3 eV, and 14 higher by 0.2 to 1.0. So the fastest rate at 250 °C moved over a hundredfold on 17 of 75 faces. Both searches share their potentials and their rules for sites, and can miss the same path. These are calculated steps on ideal slabs, and no forecast of whether or where a film grows, even where the methods agree. A rule that we built on such steps called 22 of 50 published cases of selective deposition rightly (44%), where always saying “no selectivity” gets 25."], "members": [{"member": "AcOH [acetic acid]", "r²SCAN+rVV10": -0.48, "rev-vdW-DF2": -0.37, "optB88-vdW": -0.57}, {"member": "BuSH [butanethiol]", "r²SCAN+rVV10": -0.4, "rev-vdW-DF2": -0.33, "optB88-vdW": -0.52}, {"member": "Hacac [acetylacetone (enol)]", "note": "It binds more strongly beyond a barrier to its entry.", "r²SCAN+rVV10": -0.75, "rev-vdW-DF2": -0.61, "optB88-vdW": -0.83}, {"member": "SiMe₂(NMe₂)₂ [bis(dimethylamino)dimethylsilane]", "note": "It binds more strongly beyond a barrier to its entry.", "r²SCAN+rVV10": -0.53, "rev-vdW-DF2": -0.45, "optB88-vdW": -0.66}, {"member": "SiMe₃(NMe₂) [(dimethylamino)trimethylsilane]", "r²SCAN+rVV10": -0.43, "rev-vdW-DF2": -0.33, "optB88-vdW": -0.5}, {"member": "aniline", "r²SCAN+rVV10": -3.33, "rev-vdW-DF2": -2.85, "optB88-vdW": -2.62}], "agreement": {"margin": 0.1, "all methods": {"on_each_member's_sign": {"agree": 6, "disagree": 0}, "on_each_pair's_order": {"agree": 10, "disagree": 0, "too_close_to_tell": 5}}, "rev-vdW-DF2 against r²SCAN+rVV10": {"on_each_member's_sign": {"agree": 6, "disagree": 0}, "on_each_pair's_order": {"agree": 10, "disagree": 0, "too_close_to_tell": 5}, "mean_difference": 0.163, "mean_absolute_difference_as_percent_of_the_mean_size": 16.6, "mean_absolute_difference_in_changes_between_members_as_percent_of_their_mean_size": 14.3}, "optB88-vdW against r²SCAN+rVV10": {"on_each_member's_sign": {"agree": 6, "disagree": 0}, "on_each_pair's_order": {"agree": 10, "disagree": 0, "too_close_to_tell": 5}, "mean_difference": 0.0367, "mean_absolute_difference_as_percent_of_the_mean_size": 20.3, "mean_absolute_difference_in_changes_between_members_as_percent_of_their_mean_size": 27.8}}}, {"quantity": "the energy of the fastest reaction's top on the full layer, from the reactants, in eV", "methods_and_checks": ["Plane-wave PAW DFT on slabs in the DFT code. Learned potentials proposed the structures, r²SCAN+rVV10 converged them, and any other method is a single point on those. Energies have no zero-point terms. Each member has the fastest of its searched reactions, by transition-state theory at 250 °C and 10 Pa, so the sort can change along the series. A product can fall back until its by-product leaves, or until a further step uses it up, which is assumed to take a second. An H atom that splits off an arriving molecule on a metal is assumed not to return. The layer is one packing in a small periodic cell, on an ideal slab, and a missing molecule repeats in every cell. A real layer has a range of gaps, and boundaries and dirt, and can spread aside to make room. A co-reactant can also change it, as by hydrolysing a silane's remaining ligands. So these numbers don't say whether a real film grows. No barrier in a layer has been checked against a measurement. Forty cases on layers were searched again, from another seed and with twice the effort. In r²SCAN+rVV10, 76 bound states moved by 0.06 eV on average (5% of the binding), and three were lower by 0.2 to 0.9 eV. 126 reactions' tops moved by 0.15 eV (13% of their mean distance from the gas's level): 12 were lower by 0.2 to 1.3 eV, and 14 higher by 0.2 to 1.0. So the fastest rate at 250 °C moved over a hundredfold on 17 of 75 faces. Both searches share their potentials and their rules for sites, and can miss the same path. These are calculated steps on ideal slabs, and no forecast of whether or where a film grows, even where the methods agree. A rule that we built on such steps called 22 of 50 published cases of selective deposition rightly (44%), where always saying “no selectivity” gets 25."], "members": [{"member": "AcOH [acetic acid]", "note": "[C₂H₃O₂]* + CoCp(CO)₂ → [C₂H₃O₂]Co(C₅H₅)(CO)* + CO, where the inhibitor's group is in square brackets. The single point of the reaction's top lies 0.06 eV below the run that made its structure, so the two are probably in different electronic states.", "r²SCAN+rVV10": 1.93, "rev-vdW-DF2": 2.02, "optB88-vdW": 1.71}, {"member": "BuSH [butanethiol]", "note": "[C₄H₉S]* + CoCp(CO)₂ → C₅H₅* + [C₄H₉S]Co(CO)₂, where the inhibitor's group is in square brackets. Its top is a constrained structure, and no saddle. Somewhere on its path other bonds changed too, or an inhibitor was pushed up. Its products apart lie higher still.", "r²SCAN+rVV10": 1.98, "rev-vdW-DF2": 1.99, "optB88-vdW": 1.75}, {"member": "Hacac [acetylacetone (enol)]", "note": "CoCp(CO)₂ → C₇H₄CoO₂* + H*, by C–H scission. Somewhere on its path inhibitors have moved across the face, with no barrier calculated for that.", "r²SCAN+rVV10": 0.13, "rev-vdW-DF2": 0.42, "optB88-vdW": 0.35}, {"member": "SiMe₂(NMe₂)₂ [bis(dimethylamino)dimethylsilane]", "note": "CoCp(CO)₂ → C₇H₄CoO₂* + H*, by C–H scission. Its top is a constrained structure, and no saddle. Somewhere on its path inhibitors have moved across the face, with no barrier calculated for that.", "r²SCAN+rVV10": -0.31, "rev-vdW-DF2": -0.1, "optB88-vdW": -0.34}, {"member": "aniline", "note": "CoCp(CO)₂ → Co(C₅H₅)(CO)* + CO*.", "r²SCAN+rVV10": -2.84, "rev-vdW-DF2": -2.41, "optB88-vdW": -2.34}], "agreement": {"margin": 0.1, "all methods": {"on_each_member's_sign": {"agree": 4, "disagree": 0, "too_close_to_tell": 1}, "on_each_pair's_order": {"agree": 9, "disagree": 0, "too_close_to_tell": 1}}, "rev-vdW-DF2 against r²SCAN+rVV10": {"on_each_member's_sign": {"agree": 4, "disagree": 0, "too_close_to_tell": 1}, "on_each_pair's_order": {"agree": 9, "disagree": 0, "too_close_to_tell": 1}, "mean_difference": 0.206, "mean_absolute_difference_as_percent_of_the_mean_size": 14.3, "mean_absolute_difference_in_changes_between_members_as_percent_of_their_mean_size": 8.8}, "optB88-vdW against r²SCAN+rVV10": {"on_each_member's_sign": {"agree": 5, "disagree": 0}, "on_each_pair's_order": {"agree": 9, "disagree": 0, "too_close_to_tell": 1}, "mean_difference": 0.048, "mean_absolute_difference_as_percent_of_the_mean_size": 16.7, "mean_absolute_difference_in_changes_between_members_as_percent_of_their_mean_size": 16.0}}}, {"quantity": "the whole precursor's adsorption energy on the layer with one molecule missing, in eV", "methods_and_checks": ["Plane-wave PAW DFT on slabs in the DFT code. Learned potentials proposed the structures, r²SCAN+rVV10 converged them, and any other method is a single point on those. Energies have no zero-point terms. Each member has the fastest of its searched reactions, by transition-state theory at 250 °C and 10 Pa, so the sort can change along the series. A product can fall back until its by-product leaves, or until a further step uses it up, which is assumed to take a second. An H atom that splits off an arriving molecule on a metal is assumed not to return. The layer is one packing in a small periodic cell, on an ideal slab, and a missing molecule repeats in every cell. A real layer has a range of gaps, and boundaries and dirt, and can spread aside to make room. A co-reactant can also change it, as by hydrolysing a silane's remaining ligands. So these numbers don't say whether a real film grows. No barrier in a layer has been checked against a measurement. Forty cases on layers were searched again, from another seed and with twice the effort. In r²SCAN+rVV10, 76 bound states moved by 0.06 eV on average (5% of the binding), and three were lower by 0.2 to 0.9 eV. 126 reactions' tops moved by 0.15 eV (13% of their mean distance from the gas's level): 12 were lower by 0.2 to 1.3 eV, and 14 higher by 0.2 to 1.0. So the fastest rate at 250 °C moved over a hundredfold on 17 of 75 faces. Both searches share their potentials and their rules for sites, and can miss the same path. These are calculated steps on ideal slabs, and no forecast of whether or where a film grows, even where the methods agree. A rule that we built on such steps called 22 of 50 published cases of selective deposition rightly (44%), where always saying “no selectivity” gets 25."], "members": [{"member": "AcOH [acetic acid]", "r²SCAN+rVV10": -0.52, "rev-vdW-DF2": -0.42, "optB88-vdW": -0.62}, {"member": "BuSH [butanethiol]", "note": "It binds more strongly beyond a barrier to its entry.", "r²SCAN+rVV10": -0.65, "rev-vdW-DF2": -0.41, "optB88-vdW": -0.75}, {"member": "Hacac [acetylacetone (enol)]", "r²SCAN+rVV10": -0.84, "rev-vdW-DF2": -0.69, "optB88-vdW": -0.9}, {"member": "SiMe₂(NMe₂)₂ [bis(dimethylamino)dimethylsilane]", "r²SCAN+rVV10": -3.49, "rev-vdW-DF2": -2.99, "optB88-vdW": -2.9}, {"member": "SiMe₃(NMe₂) [(dimethylamino)trimethylsilane]", "note": "No sound bound state of the whole precursor was found, but a pose reacted as DFT relaxed it."}, {"member": "aniline", "r²SCAN+rVV10": -4.0, "rev-vdW-DF2": -3.48, "optB88-vdW": -3.3}], "agreement": {"margin": 0.1, "all methods": {"on_each_member's_sign": {"agree": 5, "disagree": 0}, "on_each_pair's_order": {"agree": 9, "disagree": 0, "too_close_to_tell": 1}}, "rev-vdW-DF2 against r²SCAN+rVV10": {"on_each_member's_sign": {"agree": 5, "disagree": 0}, "on_each_pair's_order": {"agree": 9, "disagree": 0, "too_close_to_tell": 1}, "mean_difference": 0.302, "mean_absolute_difference_as_percent_of_the_mean_size": 15.9, "mean_absolute_difference_in_changes_between_members_as_percent_of_their_mean_size": 12.1}, "optB88-vdW against r²SCAN+rVV10": {"on_each_member's_sign": {"agree": 5, "disagree": 0}, "on_each_pair's_order": {"agree": 10, "disagree": 0}, "mean_difference": 0.206, "mean_absolute_difference_as_percent_of_the_mean_size": 16.3, "mean_absolute_difference_in_changes_between_members_as_percent_of_their_mean_size": 23.4}}}, {"quantity": "the energy of the fastest reaction's top on the layer with one molecule missing, from the reactants, in eV", "methods_and_checks": ["Plane-wave PAW DFT on slabs in the DFT code. Learned potentials proposed the structures, r²SCAN+rVV10 converged them, and any other method is a single point on those. Energies have no zero-point terms. Each member has the fastest of its searched reactions, by transition-state theory at 250 °C and 10 Pa, so the sort can change along the series. A product can fall back until its by-product leaves, or until a further step uses it up, which is assumed to take a second. An H atom that splits off an arriving molecule on a metal is assumed not to return. The layer is one packing in a small periodic cell, on an ideal slab, and a missing molecule repeats in every cell. A real layer has a range of gaps, and boundaries and dirt, and can spread aside to make room. A co-reactant can also change it, as by hydrolysing a silane's remaining ligands. So these numbers don't say whether a real film grows. No barrier in a layer has been checked against a measurement. Forty cases on layers were searched again, from another seed and with twice the effort. In r²SCAN+rVV10, 76 bound states moved by 0.06 eV on average (5% of the binding), and three were lower by 0.2 to 0.9 eV. 126 reactions' tops moved by 0.15 eV (13% of their mean distance from the gas's level): 12 were lower by 0.2 to 1.3 eV, and 14 higher by 0.2 to 1.0. So the fastest rate at 250 °C moved over a hundredfold on 17 of 75 faces. Both searches share their potentials and their rules for sites, and can miss the same path. These are calculated steps on ideal slabs, and no forecast of whether or where a film grows, even where the methods agree. A rule that we built on such steps called 22 of 50 published cases of selective deposition rightly (44%), where always saying “no selectivity” gets 25."], "members": [{"member": "BuSH [butanethiol]", "note": "CoCp(CO)₂ → C₇H₄CoO₂* + H*, by C–H scission.", "r²SCAN+rVV10": 0.08, "rev-vdW-DF2": 0.39, "optB88-vdW": 0.19}, {"member": "Hacac [acetylacetone (enol)]", "note": "CoCp(CO)₂ → Co(C₅H₅)(CO)* + CO*. Its top is a constrained structure, and no saddle.", "r²SCAN+rVV10": -2.5, "rev-vdW-DF2": -2.09, "optB88-vdW": -2.11}, {"member": "SiMe₂(NMe₂)₂ [bis(dimethylamino)dimethylsilane]", "note": "CoCp(CO)₂ → Co(C₅H₅)(CO)* + CO*. Its top is a constrained structure, and no saddle.", "r²SCAN+rVV10": -3.36, "rev-vdW-DF2": -2.9, "optB88-vdW": -2.96}, {"member": "SiMe₃(NMe₂) [(dimethylamino)trimethylsilane]", "note": "CoCp(CO)₂ → Co(C₅H₅)(CO)* + CO*.", "rev-vdW-DF2": -2.76, "optB88-vdW": -2.96}, {"member": "aniline", "note": "CoCp(CO)₂ → Co(C₅H₅)(CO)* + CO*.", "r²SCAN+rVV10": -3.42, "rev-vdW-DF2": -3.01, "optB88-vdW": -3.05}]}]}